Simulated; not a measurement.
{"material": "P4/mmm PdHg(110) on R-3m NaInSe₂(10-14)", "family": "metals on semiconductors and insulators", "design": {"substrate": "NaInSe2", "film": "PdHg", "fit": 1}, "method": "One abrupt interface between two stoichiometric slabs in vacuum, at 0 K, with the film strained to the substrate. Indices are on the axes of each space group's standard setting. Each crystal was relaxed beforehand in r²SCAN+rVV10 in VASP. The learned potential PET-MAD ranked its faces and endings, and with D3 chose the arrangement, and but for magnetic metals and some other magnets set the film's thinning and inner displacements and each slab's far face, which DFT holds as they are. r²SCAN+rVV10 in our DFT code (PAW, 480 eV, dipole correction) relaxed up to 6 Å on each side of the interface, and the same atoms of each slab alone, for up to three pairs of endings. The values are those of the pair with the highest work of separation less the cost of its two cuts, which is the potential's less what the bare slabs gain in DFT. Band edges are those of the unstrained bulk crystals in HSE06, plus any spin–orbit shift from r²SCAN in VASP, lined up by the atoms' potentials in each slab's middle, and followed to the interface along any field there.", "check_against_measurements": {"summary": "The barriers were compared with published measurements on 249 pairs, whatever face was measured and with a pair's two barriers related by its measured gap, and were 0.45 eV off for electrons and 0.53 for holes (root mean square), with the largest misses on wide gaps. Their differences between two substrates under one metal beat predicting none, though for electrons only narrowly without the gaps of over 5 eV, but those between two metals on one substrate didn't: they were 0.44 eV off against 0.38, though 70% of those measured at 0.2 eV or more had the right sign. The works were compared with those of 62 pairs, mostly from liquid drops on ceramics or glass and then raised by 28% (the median by which the solid metals' calculated surface energies exceed their liquids' measured surface tensions), and were 0.76 J/m² too high on average, most of all on nitrides, SiC and diamond, and their differences were worse than predicting none (1.04 against 0.54 J/m²). The dipole is unchecked. Where two metals' barriers were calculated to differ by 0.65 eV or more, the measured difference was typically a third of that, so a ranking of metals is the calculation's, and may not hold in real contacts. The 25 electron barriers that were calculated at 0.6 eV or less, with 1.5 eV or more for holes, were 0.5 eV too low on average. About a fifth of the library was added after this comparison: most of its magnets, ordered alloys and semimetals, every crystal of over 24 atoms, and those with Pr, Nd or a noble gas. Eleven electron barriers with those metals, seven of them Cr's, were then 0.77 eV off, or 0.43 without Cr on BN, which was 2.2 eV too low. Three more were stopped unfinished.", "properties": {"electron barrier": {"bar": "missed, with an error in a change of substrate of 0.63 eV, against a bar of 0.40 and 1.31 for predicting no change", "least_change_taken_as_resolved": "0.65 eV"}, "hole barrier": {"bar": "missed, with an error in a change of substrate of 0.80 eV, against a bar of 0.40 and 1.71 for predicting no change", "least_change_taken_as_resolved": "0.8 eV"}}, "failed": {"a barrier's change between two metals on one substrate": "an error of 0.44 eV, against a bar of 0.40 and 0.38 for predicting no change", "work of separation": "an error in a change of 1.04 J/m², against a bar of 0.45 and 0.54 for predicting no change"}}, "known_limit": "Against measurements of liquid metals on crystals with a gap, this method's works of separation did worse than predicting no change. They are those of ideal, clean faces, and can be many times the measured ones, above all on diamond, SiC and nitrides. Our DFT code often warns that a k-mesh, which is shifted off Γ, lacks the crystal's symmetry. For 107 bulk crystals with that warning, the HSE06 gaps were within 0.1 eV of VASP's. Its effect on the slabs is untested.", "warnings": ["Nothing tests how far the two crystals would react in time, or whether this interface could be grown. Other faces, endings or oxygen contents can give very different values."], "substrate": {"formula": "NaInSe2", "space_group": "R-3m", "lattice_lengths_A": [3.979, 3.979, 20.692], "face": "(10-14)", "cells_in_the_ending": 1, "outer_planes_before_relaxing": "NaInSe₂, NaInSe₂ at 3.0 Å", "on_the_relaxed_bare_face": "each element's outermost atom lies at a depth of 0.0 Å for Se, 0.2 Å for Na and 0.5 Å for In", "hse06_gap_eV": 1.78, "r2scan_rvv10_gap_without_spin_orbit_coupling_eV": 1.46, "spin_orbit_coupling_included": true, "bare_ionisation_energy_eV": 5.6, "bare_electron_affinity_eV": 3.82}, "film": {"formula": "PdHg", "space_group": "P4/mmm", "lattice_lengths_A": [3.03, 3.03, 3.791], "face": "(110)", "cells_in_the_ending": 1, "outer_planes_before_relaxing": "PdHg, PdHg at 2.1 Å", "on_the_relaxed_bare_face": "each element's outermost atom lies at a depth of 0.0 Å for Hg and 0.4 Å for Pd", "note": "The lattice lengths are the unstrained crystal's, and the bare levels the strained film's.", "bare_work_function_eV": 4.66}, "fit": "2 cells of PdHg(110) on 1 of NaInSe₂(10-14), with [001] along [1-210], in 33.0 Å² and 56 atoms; the film is strained by +5.0% and −3.3% in the plane and −0.7% along its normal", "values": {"electron_barrier_eV": 0.22, "hole_barrier_eV": 1.56, "work_of_separation_J_per_m2": 0.81, "shortest_distance_across_A": 2.61, "interface_dipole_eV": 0.62}, "standard_errors": {}, "definitions": {"electron_barrier_eV": "The substrate's conduction edge less the Fermi level.", "hole_barrier_eV": "The Fermi level less the substrate's valence edge.", "work_of_separation_J_per_m2": "The energy to part the interface into two relaxed slabs, with the film still strained.", "shortest_distance_across_A": "The shortest distance between an atom of the substrate and one of the film.", "interface_dipole_eV": "How far joining raises the film's levels against the substrate's, from where a common vacuum level puts them."}, "search": ["the learned potential PET-MAD, with D3's dispersion, relaxed 32 placings, and has a work of separation of 0.83 J/m² for this one", "NaInSe₂ ends, before relaxing and in one cell of its face, in NaInSe₂, NaInSe₂ at 3.0 Å", "PdHg ends, before relaxing and in one cell of its face, in PdHg, PdHg at 2.1 Å", "PdHg's (110) is (100) on the fcc-like axes that are often used for it"], "other_endings": [], "bonding": "shortest distance across 2.61 Å (Pd–Se, the film's atom first); contacts within 1.17 times their covalent radii and 0.7 Å of both atoms' shortest: Pd–Se 6.1 per nm² at 2.61–2.73 Å, Hg–In 3.0 per nm² at 2.82 Å, Hg–Na 3.0 per nm² at 2.92 Å", "structure": {"cell_A": [[3.979, 0.0, 0.0], [0.0, 8.288, 0.0], [0.0, 0.0, 48.0]], "symbols": "Se Na In Se Se Na In Se Se Na In Se Se Na In Se Se Na In Se Se Na In Se Se Na In Se Se Na In Se Pd Hg Pd Hg Pd Hg Pd Hg Pd Hg Pd Hg Pd Hg Pd Hg Pd Hg Pd Hg Pd Hg Pd Hg", "substrate_atoms": 32, "positions_from_the_learned_potential_A": [[0.01, 5.41, 7.04], [2.0, 3.14, 7.25], [1.99, 7.16, 7.54], [3.98, 0.83, 7.37], [1.99, 7.31, 10.19], [0.0, 5.08, 10.07], [0.0, 0.97, 10.13], [1.99, 2.87, 10.24], [0.0, 0.95, 12.92], [1.99, 7.02, 13.02], [1.99, 2.88, 13.02], [3.98, 4.8, 13.12], [1.99, 2.87, 15.79], [0.0, 0.64, 15.89], [0.0, 4.79, 15.89], [1.99, 6.71, 15.98], [0.0, 4.78, 18.66], [1.99, 2.56, 18.75], [1.99, 6.7, 18.75], [3.98, 0.34, 18.85], [1.99, 6.69, 21.52], [0.0, 4.47, 21.62], [0.0, 0.32, 21.62], [1.99, 2.25, 21.72], [0.0, 0.32, 24.41], [1.99, 6.4, 24.5], [1.99, 2.22, 24.47], [0.01, 4.16, 24.55], [2.0, 2.32, 27.46], [0.01, 0.06, 27.23], [0.01, 4.25, 27.21], [2.0, 6.11, 27.61], [2.01, 4.14, 40.58], [0.02, 6.21, 40.96], [2.01, 6.21, 38.62], [0.02, 4.14, 38.63], [2.01, 4.14, 36.52], [0.02, 6.21, 36.52], [2.01, 6.21, 34.4], [0.02, 4.14, 34.41], [2.0, 4.14, 32.31], [0.01, 6.21, 32.28], [2.0, 6.23, 30.18], [0.01, 4.13, 30.14], [2.01, 8.29, 40.58], [0.02, 2.07, 40.96], [2.01, 2.07, 38.62], [0.02, 8.28, 38.63], [2.01, 8.28, 36.52], [0.02, 2.07, 36.52], [2.0, 2.07, 34.4], [0.02, 8.29, 34.41], [2.0, 0.0, 32.32], [0.01, 2.08, 32.28], [2.0, 2.05, 30.15], [0.01, 0.01, 30.17]], "relaxed_positions_A": [[0.01, 5.41, 7.04], [2.0, 3.14, 7.25], [1.99, 7.16, 7.54], [3.98, 0.83, 7.37], [1.99, 7.31, 10.19], [0.0, 5.08, 10.07], [0.0, 0.97, 10.13], [1.99, 2.87, 10.24], [0.0, 0.95, 12.92], [1.99, 7.02, 13.02], [1.99, 2.88, 13.02], [3.98, 4.8, 13.12], [1.99, 2.87, 15.79], [0.0, 0.64, 15.89], [0.0, 4.79, 15.89], [1.99, 6.71, 15.98], [0.0, 4.78, 18.66], [1.99, 2.56, 18.75], [1.99, 6.7, 18.75], [3.98, 0.34, 18.85], [1.99, 6.69, 21.52], [0.0, 4.47, 21.62], [0.0, 0.32, 21.62], [1.99, 2.25, 21.72], [0.0, 0.31, 24.39], [1.99, 6.38, 24.54], [1.99, 2.23, 24.52], [0.0, 4.15, 24.58], [1.99, 2.25, 27.41], [0.0, 0.05, 27.22], [0.0, 4.25, 27.3], [1.99, 6.16, 27.55], [2.0, 4.14, 40.55], [0.01, 6.21, 40.93], [2.0, 6.21, 38.59], [0.01, 4.14, 38.6], [2.0, 4.14, 36.49], [0.01, 6.21, 36.49], [2.0, 6.21, 34.36], [0.01, 4.14, 34.38], [2.0, 4.14, 32.29], [0.01, 6.19, 32.25], [2.0, 6.27, 30.16], [0.01, 4.12, 30.11], [2.0, 8.28, 40.55], [0.01, 2.07, 40.93], [2.0, 2.07, 38.59], [0.01, 8.28, 38.6], [2.0, 8.28, 36.49], [0.01, 2.07, 36.49], [2.0, 2.07, 34.36], [0.01, 8.28, 34.39], [2.0, -0.01, 32.32], [0.01, 2.08, 32.24], [2.0, 2.0, 30.13], [0.01, -0.01, 30.14]], "largest_force_eV_per_A": 0.039}, "run_times": ["structure search with the learned potential PET-MAD and D3 (56 atoms): 113 s on 16 vCPUs (AMD EPYC).", "r²SCAN+rVV10 potentials and edges of a bulk crystal in our DFT code (4 atoms): 10 s on 16 vCPUs (AMD EPYC).", "HSE06 band edges of a bulk crystal in our DFT code (4 atoms): 7 s on 16 vCPUs (AMD EPYC).", "r²SCAN+rVV10 relaxation of a slab in our DFT code, 3 runs (24 to 56 atoms): 17 to 208 s each on 16 vCPUs (AMD EPYC, Intel Xeon).", "r²SCAN+rVV10 single point of a slab in our DFT code, 3 runs (24 to 56 atoms): 23 to 219 s each on 16 vCPUs (AMD EPYC, Intel Xeon)."]}